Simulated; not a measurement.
{"material": "P6₃/mmc MoSe₂(0001) on Cmc2₁ BaMgF₄(010)", "family": "junctions of semiconductors and insulators", "design": {"substrate": "BaMgF4", "film": "MoSe2", "fit": 1}, "method": "One abrupt interface between two stoichiometric slabs in vacuum, at 0 K, with the film strained to the substrate. Indices are on the axes of each space group's standard setting. Each crystal was relaxed beforehand in r²SCAN+rVV10 in VASP. The learned potential PET-MAD ranked its faces and endings, and with D3 chose the arrangement, and but for magnetic metals and some other magnets set the film's thinning and inner displacements and each slab's far face, which DFT holds as they are. r²SCAN+rVV10 in our DFT code (PAW, 480 eV, dipole correction) relaxed up to 6 Å on each side of the interface, and the same atoms of each slab alone, for up to three pairs of endings. The values are those of the pair with the highest work of separation less the cost of its two cuts, which is the potential's less what the bare slabs gain in DFT. Band edges are those of the unstrained bulk crystals in HSE06, plus any spin–orbit shift from r²SCAN in VASP, lined up by the atoms' potentials in each slab's middle, and followed to the interface along any field there.", "check_against_measurements": {"summary": "The valence offsets were compared with published measurements on 103 pairs, whatever face was measured, and the conduction offsets on 40, many of them derived from measured gaps. They were 0.91 and 0.93 eV off (root mean square). Half of the valence offsets were within 0.38 eV, but 19 missed by over 1 eV, and the worst by 3.9 eV. Sorted afterwards, those with a face that is said to be made neutral by a partly filled plane, or with a warning of a field, did no better than predicting no change, and those with a gap of over 6 eV were about 1.2 eV off. The work and the dipole are unchecked. About a fifth of the library was added after this comparison: most of its magnets, ordered alloys and semimetals, every crystal of over 24 atoms, and those with Pr, Nd or a noble gas.", "properties": {"valence offset": {"bar": "missed, with a mean error in a change of 0.92 eV, against a bar of 0.35 and 1.76 for predicting no change", "least_change_taken_as_resolved": "0.95 eV"}, "conduction offset": {"bar": "missed, with a mean error in a change of 0.70 eV, against a bar of 0.35 and 1.42 for predicting no change", "least_change_taken_as_resolved": "0.95 eV"}}}, "known_limit": "Our DFT code often warns that a k-mesh, which is shifted off Γ, lacks the crystal's symmetry. For 107 bulk crystals with that warning, the HSE06 gaps were within 0.1 eV of VASP's. Its effect on the slabs is untested.", "warnings": ["Nothing tests how far the two crystals would react in time, or whether this interface could be grown. Other faces, endings or oxygen contents can give very different values."], "substrate": {"formula": "BaMgF4", "space_group": "Cmc2_1", "lattice_lengths_A": [4.108, 14.245, 5.765], "face": "(010)", "cells_in_the_ending": 1, "outer_planes_before_relaxing": "F, F at 0.4 Å, Ba at 0.7 Å, MgF at 1.6 Å", "on_the_relaxed_bare_face": "each element's outermost atom lies at a depth of 0.0 Å for F, 0.9 Å for Ba and 1.4 Å for Mg", "hse06_gap_eV": 9.46, "r2scan_rvv10_gap_without_spin_orbit_coupling_eV": 8.11, "spin_orbit_coupling_included": true, "bare_ionisation_energy_eV": 10.18, "bare_electron_affinity_eV": 0.71}, "film": {"formula": "MoSe2", "space_group": "P6_3/mmc", "lattice_lengths_A": [3.31, 3.31, 13.126], "face": "(0001)", "cells_in_the_ending": 1, "outer_planes_before_relaxing": "Se, Mo at 1.7 Å", "on_the_relaxed_bare_face": "each element's outermost atom lies at a depth of 0.0 Å for Se and 1.7 Å for Mo", "note": "The lattice lengths are the unstrained crystal's, and the bare levels the strained film's.", "hse06_gap_eV": 1.4, "r2scan_rvv10_gap_without_spin_orbit_coupling_eV": 1.0, "spin_orbit_coupling_included": true, "bare_ionisation_energy_eV": 5.39, "bare_electron_affinity_eV": 3.99}, "fit": "10 cells of MoSe₂(0001) on 4 of BaMgF₄(010), with [1-100] along [001], in 94.7 Å² and 264 atoms; the film is strained by +0.5% and −0.7% in the plane and +0.4% along its normal", "values": {"valence_offset_eV": 4.9, "conduction_offset_eV": -3.17, "work_of_separation_J_per_m2": 0.3, "shortest_distance_across_A": 3.08, "interface_dipole_eV": 0.11, "alignment": "straddling (type I), with the lower conduction edge in MoSe₂ and the higher valence edge in MoSe₂"}, "standard_errors": {}, "definitions": {"valence_offset_eV": "The film's valence edge less the substrate's.", "conduction_offset_eV": "The film's conduction edge less the substrate's.", "work_of_separation_J_per_m2": "The energy to part the interface into two relaxed slabs, with the film still strained.", "shortest_distance_across_A": "The shortest distance between an atom of the substrate and one of the film.", "interface_dipole_eV": "How far joining raises the film's levels against the substrate's, from where a common vacuum level puts them."}, "search": ["the learned potential PET-MAD, with D3's dispersion, relaxed 32 placings, and has a work of separation of 0.36 J/m² for this one", "BaMgF₄ ends, before relaxing and in one cell of its face, in F, F at 0.4 Å, Ba at 0.7 Å, MgF at 1.6 Å", "MoSe₂ ends, before relaxing and in one cell of its face, in Se, Mo at 1.7 Å"], "other_endings": [], "bonding": "shortest distance across 3.08 Å (Se–F, the film's atom first); contacts within 1.17 times their covalent radii and 0.7 Å of both atoms' shortest: Se–Ba 3.2 per nm² at 3.60–3.67 Å", "structure": {"cell_A": [[0.0, 5.765, 0.0], [-16.434, 0.0, 0.0], [0.0, 0.0, 60.48]], "symbols": "F F Ba Mg F F F F Mg Ba F F F F Ba Mg F F F F Mg Ba F F F F Ba Mg F F F F Mg Ba F F F F Ba Mg F F F F Mg Ba F F F F Ba Mg F F F F Mg Ba F F F F Ba Mg F F F F Mg Ba F F F F Ba Mg F F F F Mg Ba F F F F Ba Mg F F F F Mg Ba F F F F Ba Mg F F F F Mg Ba F F F F Ba Mg F F F F Mg Ba F F F F Ba Mg F F F F Mg Ba F F F F Ba Mg F F F F Mg Ba F F Se Mo Se Se Mo Se Se Mo Se Se Mo Se Se Mo Se Se Mo Se Se Mo Se Se Mo Se Se Mo Se Se Mo Se Se Mo Se Se Mo Se Se Mo Se Se Mo Se Se Mo Se Se Mo Se Se Mo Se Se Mo Se Se Mo Se Se Mo Se Se Mo Se Se Mo Se Se Mo Se Se Mo Se Se Mo Se Se Mo Se Se Mo Se Se Mo Se Se Mo Se Se Mo Se Se Mo Se Se Mo Se Se Mo Se Se Mo Se Se Mo Se Se Mo Se Se Mo Se Se Mo Se Se Mo Se Se Mo Se", "substrate_atoms": 144, "positions_from_the_learned_potential_A": [[-10.27, 4.31, 7.45], [-10.27, 1.43, 7.82], [-12.33, 2.89, 8.31], [-10.27, 5.61, 8.89], [-12.33, 5.57, 9.06], [-10.27, 3.89, 9.97], [-10.27, 0.96, 10.52], [-12.32, 2.66, 11.35], [-10.27, 2.69, 11.49], [-12.33, 5.75, 12.32], [-10.27, 4.2, 12.68], [-10.27, 1.51, 13.05], [-12.33, 4.4, 14.57], [-8.22, 1.32, 14.94], [-10.27, 2.87, 15.3], [-12.33, 5.57, 16.12], [-10.27, 5.54, 16.25], [-12.33, 3.82, 17.05], [-12.33, 0.94, 17.69], [-10.27, 2.66, 18.49], [-12.33, 2.69, 18.62], [-10.27, 5.75, 19.44], [-12.33, 4.2, 19.8], [-8.22, 1.51, 20.17], [-10.27, 4.4, 21.69], [-10.27, 1.32, 22.06], [-12.33, 2.86, 22.43], [-10.28, 5.57, 23.25], [-12.33, 5.54, 23.38], [-10.27, 3.85, 24.23], [-10.28, 1.0, 24.78], [-8.21, 2.69, 25.7], [-10.27, 2.72, 25.85], [-8.21, 5.74, 26.4], [-10.27, 4.29, 26.94], [-10.23, 1.44, 27.3], [-6.16, 4.31, 7.45], [-6.16, 1.43, 7.82], [-8.22, 2.89, 8.31], [-6.16, 5.61, 8.89], [-8.22, 5.57, 9.06], [-6.16, 3.89, 9.97], [-6.16, 0.96, 10.52], [-8.22, 2.66, 11.35], [-6.16, 2.69, 11.49], [-8.22, 5.75, 12.32], [-6.16, 4.2, 12.68], [-6.16, 1.51, 13.05], [-8.22, 4.4, 14.57], [-4.11, 1.32, 14.94], [-6.16, 2.87, 15.3], [-8.22, 5.57, 16.12], [-6.16, 5.54, 16.25], [-8.22, 3.82, 17.05], [-8.22, 0.94, 17.69], [-6.16, 2.66, 18.49], [-8.22, 2.69, 18.62], [-6.16, 5.75, 19.44], [-8.22, 4.2, 19.8], [-4.11, 1.51, 20.17], [-6.16, 4.4, 21.69], [-6.16, 1.32, 22.06], [-8.22, 2.86, 22.42], [-6.17, 5.57, 23.24], [-8.22, 5.55, 23.4], [-6.16, 3.87, 24.25], [-6.17, 1.02, 24.75], [-4.11, 2.7, 25.68], [-6.16, 2.71, 25.86], [-4.11, 5.73, 26.35], [-6.16, 4.28, 26.96], [-6.14, 1.4, 27.28], [-2.05, 4.31, 7.45], [-2.05, 1.43, 7.82], [-4.11, 2.89, 8.31], [-2.05, 5.61, 8.89], [-4.11, 5.57, 9.06], [-2.05, 3.89, 9.97], [-2.05, 0.96, 10.52], [-4.11, 2.66, 11.35], [-2.05, 2.69, 11.49], [-4.11, 5.75, 12.32], [-2.05, 4.2, 12.68], [-2.05, 1.51, 13.05], [-4.11, 4.4, 14.57], [-0.0, 1.32, 14.94], [-2.05, 2.87, 15.3], [-4.11, 5.57, 16.12], [-2.05, 5.54, 16.25], [-4.11, 3.82, 17.05], [-4.11, 0.94, 17.69], [-2.05, 2.66, 18.49], [-4.11, 2.69, 18.62], [-2.05, 5.75, 19.44], [-4.11, 4.2, 19.8], [-0.0, 1.51, 20.17], [-2.05, 4.4, 21.69], [-2.05, 1.32, 22.06], [-4.11, 2.86, 22.42], [-2.05, 5.58, 23.23], [-4.11, 5.55, 23.39], [-2.06, 3.88, 24.25], [-2.05, 1.02, 24.75], [-0.01, 2.69, 25.69], [-2.06, 2.72, 25.85], [-0.01, 5.74, 26.39], [-2.06, 4.28, 26.96], [-2.07, 1.39, 27.27], [-14.38, 4.31, 7.45], [-14.38, 1.43, 7.82], [-0.0, 2.89, 8.31], [-14.38, 5.61, 8.89], [-0.0, 5.57, 9.06], [-14.38, 3.89, 9.97], [-14.38, 0.96, 10.52], [-16.43, 2.66, 11.35], [-14.38, 2.69, 11.49], [-16.43, 5.75, 12.32], [-14.38, 4.2, 12.68], [-14.38, 1.51, 13.05], [-16.43, 4.4, 14.57], [-12.33, 1.32, 14.94], [-14.38, 2.87, 15.3], [-16.43, 5.57, 16.12], [-14.38, 5.54, 16.25], [-16.43, 3.82, 17.05], [-16.43, 0.94, 17.69], [-14.38, 2.66, 18.49], [-16.43, 2.69, 18.62], [-14.38, 5.75, 19.44], [-16.43, 4.2, 19.8], [-12.33, 1.51, 20.17], [-14.38, 4.4, 21.69], [-14.38, 1.32, 22.06], [-16.43, 2.86, 22.43], [-14.37, 5.57, 23.24], [-16.43, 5.55, 23.4], [-14.38, 3.85, 24.23], [-14.36, 1.0, 24.78], [-12.32, 2.68, 25.73], [-14.38, 2.72, 25.85], [-12.33, 0.02, 26.52], [-14.38, 4.29, 26.94], [-14.43, 1.44, 27.29], [-12.37, 4.86, 53.03], [-10.72, 0.06, 51.38], [-12.37, 4.86, 49.73], [-10.73, 0.07, 46.45], [-12.37, 4.87, 44.79], [-10.73, 0.07, 43.13], [-12.37, 4.87, 39.86], [-10.73, 0.07, 38.2], [-12.37, 4.87, 36.54], [-10.73, 0.09, 33.29], [-12.37, 4.87, 31.65], [-10.73, 0.08, 30.0], [-15.65, 4.86, 53.03], [-14.01, 0.06, 51.38], [-15.65, 4.86, 49.73], [-14.01, 0.07, 46.45], [-15.66, 4.87, 44.79], [-14.01, 0.07, 43.13], [-15.66, 4.87, 39.86], [-14.01, 0.07, 38.2], [-15.66, 4.87, 36.54], [-14.01, 0.09, 33.29], [-15.65, 4.87, 31.64], [-14.01, 0.07, 30.0], [-14.01, 1.98, 53.03], [-12.37, 2.94, 51.38], [-14.01, 1.98, 49.73], [-12.37, 2.95, 46.45], [-14.01, 1.99, 44.79], [-12.37, 2.95, 43.13], [-14.01, 1.99, 39.86], [-12.37, 2.95, 38.2], [-14.01, 1.99, 36.54], [-12.37, 2.95, 33.29], [-14.01, 2.0, 31.63], [-12.37, 2.96, 29.96], [-2.5, 4.86, 53.03], [-0.86, 0.06, 51.38], [-2.51, 4.86, 49.73], [-0.87, 0.07, 46.45], [-2.51, 4.87, 44.79], [-0.87, 0.07, 43.13], [-2.51, 4.87, 39.86], [-0.87, 0.07, 38.2], [-2.51, 4.87, 36.54], [-0.86, 0.09, 33.29], [-2.51, 4.88, 31.64], [-0.86, 0.08, 29.99], [-0.86, 1.98, 53.03], [-15.65, 2.94, 51.38], [-0.86, 1.98, 49.73], [-15.66, 2.95, 46.45], [-0.87, 1.99, 44.79], [-15.66, 2.95, 43.13], [-0.87, 1.99, 39.86], [-15.66, 2.95, 38.2], [-0.87, 1.99, 36.54], [-15.65, 2.96, 33.29], [-0.86, 2.01, 31.64], [-15.66, 2.97, 29.97], [-5.79, 4.86, 53.03], [-4.15, 0.06, 51.38], [-5.79, 4.86, 49.73], [-4.15, 0.07, 46.45], [-5.8, 4.87, 44.79], [-4.15, 0.07, 43.13], [-5.8, 4.87, 39.86], [-4.15, 0.07, 38.2], [-5.8, 4.87, 36.54], [-4.16, 0.09, 33.29], [-5.8, 4.88, 31.64], [-4.15, 0.09, 29.98], [-4.15, 1.98, 53.03], [-2.51, 2.94, 51.38], [-4.15, 1.98, 49.73], [-2.51, 2.95, 46.45], [-4.15, 1.99, 44.79], [-2.51, 2.95, 43.13], [-4.15, 1.99, 39.86], [-2.51, 2.95, 38.2], [-4.15, 1.99, 36.54], [-2.51, 2.97, 33.29], [-4.15, 2.01, 31.64], [-2.51, 2.97, 29.99], [-9.08, 4.86, 53.03], [-7.44, 0.06, 51.38], [-9.08, 4.86, 49.73], [-7.44, 0.07, 46.45], [-9.08, 4.87, 44.79], [-7.44, 0.07, 43.13], [-9.08, 4.87, 39.86], [-7.44, 0.07, 38.2], [-9.08, 4.87, 36.54], [-7.44, 0.09, 33.29], [-9.09, 4.88, 31.64], [-7.44, 0.09, 29.99], [-7.44, 1.98, 53.03], [-5.79, 2.94, 51.38], [-7.44, 1.98, 49.73], [-5.8, 2.95, 46.45], [-7.44, 1.99, 44.79], [-5.8, 2.95, 43.13], [-7.44, 1.99, 39.86], [-5.8, 2.95, 38.2], [-7.44, 1.99, 36.54], [-5.8, 2.97, 33.29], [-7.44, 2.01, 31.64], [-5.8, 2.97, 29.99], [-10.72, 1.98, 53.03], [-9.08, 2.94, 51.38], [-10.72, 1.98, 49.73], [-9.08, 2.95, 46.45], [-10.73, 1.99, 44.79], [-9.08, 2.95, 43.13], [-10.73, 1.99, 39.86], [-9.08, 2.95, 38.2], [-10.73, 1.99, 36.54], [-9.09, 2.96, 33.29], [-10.73, 2.0, 31.63], [-9.08, 2.97, 29.98]], "relaxed_positions_A": [[-10.27, 4.31, 7.45], [-10.27, 1.43, 7.82], [-12.33, 2.89, 8.31], [-10.27, 5.61, 8.89], [-12.33, 5.57, 9.06], [-10.27, 3.89, 9.97], [-10.27, 0.96, 10.52], [-12.32, 2.66, 11.35], [-10.27, 2.69, 11.49], [-12.33, 5.75, 12.32], [-10.27, 4.2, 12.68], [-10.27, 1.51, 13.05], [-12.33, 4.4, 14.57], [-8.22, 1.32, 14.94], [-10.27, 2.87, 15.3], [-12.33, 5.57, 16.12], [-10.27, 5.54, 16.25], [-12.33, 3.82, 17.05], [-12.33, 0.94, 17.69], [-10.27, 2.66, 18.49], [-12.33, 2.69, 18.62], [-10.27, 5.75, 19.44], [-12.33, 4.2, 19.8], [-8.22, 1.51, 20.17], [-10.27, 4.4, 21.69], [-10.27, 1.32, 22.06], [-12.33, 2.86, 22.44], [-10.28, 5.57, 23.25], [-12.33, 5.54, 23.38], [-10.27, 3.84, 24.22], [-10.29, 1.01, 24.77], [-8.21, 2.7, 25.67], [-10.27, 2.73, 25.84], [-8.21, 5.76, 26.41], [-10.27, 4.31, 26.92], [-10.24, 1.45, 27.29], [-6.16, 4.31, 7.45], [-6.16, 1.43, 7.82], [-8.22, 2.89, 8.31], [-6.16, 5.61, 8.89], [-8.22, 5.57, 9.06], [-6.16, 3.89, 9.97], [-6.16, 0.96, 10.52], [-8.22, 2.66, 11.35], [-6.16, 2.69, 11.49], [-8.22, 5.75, 12.32], [-6.16, 4.2, 12.68], [-6.16, 1.51, 13.05], [-8.22, 4.4, 14.57], [-4.11, 1.32, 14.94], [-6.16, 2.87, 15.3], [-8.22, 5.57, 16.12], [-6.16, 5.54, 16.25], [-8.22, 3.82, 17.05], [-8.22, 0.94, 17.69], [-6.16, 2.66, 18.49], [-8.22, 2.69, 18.62], [-6.16, 5.75, 19.44], [-8.22, 4.2, 19.8], [-4.11, 1.51, 20.17], [-6.16, 4.4, 21.69], [-6.16, 1.32, 22.06], [-8.22, 2.86, 22.44], [-6.17, 5.58, 23.24], [-8.22, 5.55, 23.4], [-6.16, 3.86, 24.23], [-6.16, 1.02, 24.75], [-4.11, 2.7, 25.67], [-6.16, 2.72, 25.85], [-4.11, 5.75, 26.38], [-6.16, 4.3, 26.93], [-6.15, 1.41, 27.27], [-2.05, 4.31, 7.45], [-2.05, 1.43, 7.82], [-4.11, 2.89, 8.31], [-2.05, 5.61, 8.89], [-4.11, 5.57, 9.06], [-2.05, 3.89, 9.97], [-2.05, 0.96, 10.52], [-4.11, 2.66, 11.35], [-2.05, 2.69, 11.49], [-4.11, 5.75, 12.32], [-2.05, 4.2, 12.68], [-2.05, 1.51, 13.05], [-4.11, 4.4, 14.57], [0.0, 1.32, 14.94], [-2.05, 2.87, 15.3], [-4.11, 5.57, 16.12], [-2.05, 5.54, 16.25], [-4.11, 3.82, 17.05], [-4.11, 0.94, 17.69], [-2.05, 2.66, 18.49], [-4.11, 2.69, 18.62], [-2.05, 5.75, 19.44], [-4.11, 4.2, 19.8], [0.0, 1.51, 20.17], [-2.05, 4.4, 21.69], [-2.05, 1.32, 22.06], [-4.11, 2.86, 22.44], [-2.05, 5.58, 23.24], [-4.11, 5.55, 23.39], [-2.06, 3.86, 24.23], [-2.05, 1.02, 24.75], [-0.0, 2.7, 25.67], [-2.06, 2.72, 25.85], [-0.01, 5.76, 26.41], [-2.05, 4.3, 26.93], [-2.07, 1.41, 27.27], [-14.38, 4.31, 7.45], [-14.38, 1.43, 7.82], [-0.0, 2.89, 8.31], [-14.38, 5.61, 8.89], [-0.0, 5.57, 9.06], [-14.38, 3.89, 9.97], [-14.38, 0.96, 10.52], [-16.43, 2.66, 11.35], [-14.38, 2.69, 11.49], [-16.43, 5.75, 12.32], [-14.38, 4.2, 12.68], [-14.38, 1.51, 13.05], [-16.43, 4.4, 14.57], [-12.33, 1.32, 14.94], [-14.38, 2.87, 15.3], [-16.43, 5.57, 16.12], [-14.38, 5.54, 16.25], [-16.43, 3.82, 17.05], [-16.43, 0.94, 17.69], [-14.38, 2.66, 18.49], [-16.43, 2.69, 18.62], [-14.38, 5.75, 19.44], [-16.43, 4.2, 19.8], [-12.33, 1.51, 20.17], [-14.38, 4.4, 21.69], [-14.38, 1.32, 22.06], [-16.43, 2.86, 22.44], [-14.37, 5.57, 23.25], [-16.43, 5.55, 23.4], [-14.38, 3.84, 24.22], [-14.37, 1.01, 24.77], [-12.33, 2.7, 25.7], [-14.38, 2.73, 25.84], [-12.33, 0.03, 26.5], [-14.38, 4.31, 26.92], [-14.41, 1.45, 27.29], [-12.36, 4.84, 53.03], [-10.72, 0.04, 51.37], [-12.37, 4.84, 49.72], [-10.73, 0.05, 46.44], [-12.37, 4.85, 44.78], [-10.73, 0.05, 43.12], [-12.37, 4.85, 39.86], [-10.73, 0.05, 38.2], [-12.37, 4.85, 36.54], [-10.72, 0.06, 33.29], [-12.37, 4.85, 31.65], [-10.73, 0.05, 29.99], [-15.65, 4.84, 53.03], [-14.01, 0.04, 51.37], [-15.65, 4.84, 49.72], [-14.01, 0.05, 46.44], [-15.66, 4.85, 44.78], [-14.01, 0.05, 43.12], [-15.66, 4.85, 39.86], [-14.01, 0.05, 38.2], [-15.66, 4.85, 36.54], [-14.01, 0.06, 33.29], [-15.65, 4.85, 31.64], [-14.0, 0.05, 29.99], [-14.01, 1.96, 53.03], [-12.37, 2.92, 51.37], [-14.01, 1.96, 49.72], [-12.37, 2.93, 46.44], [-14.01, 1.97, 44.78], [-12.37, 2.93, 43.12], [-14.01, 1.97, 39.86], [-12.37, 2.93, 38.2], [-14.01, 1.97, 36.54], [-12.37, 2.93, 33.29], [-14.01, 1.98, 31.63], [-12.37, 2.94, 29.97], [-2.5, 4.84, 53.03], [-0.86, 0.04, 51.37], [-2.51, 4.84, 49.72], [-0.87, 0.05, 46.44], [-2.51, 4.85, 44.78], [-0.87, 0.05, 43.12], [-2.51, 4.85, 39.86], [-0.87, 0.05, 38.2], [-2.51, 4.85, 36.54], [-0.86, 0.06, 33.28], [-2.51, 4.86, 31.63], [-0.85, 0.06, 29.98], [-0.86, 1.96, 53.03], [-15.65, 2.92, 51.37], [-0.86, 1.96, 49.72], [-15.66, 2.93, 46.44], [-0.87, 1.97, 44.78], [-15.66, 2.93, 43.12], [-0.87, 1.97, 39.86], [-15.66, 2.93, 38.2], [-0.87, 1.97, 36.54], [-15.66, 2.94, 33.29], [-0.87, 1.98, 31.63], [-15.65, 2.94, 29.97], [-5.79, 4.84, 53.03], [-4.15, 0.04, 51.37], [-5.79, 4.84, 49.72], [-4.15, 0.05, 46.44], [-5.8, 4.85, 44.78], [-4.15, 0.05, 43.12], [-5.8, 4.85, 39.86], [-4.15, 0.05, 38.2], [-5.8, 4.85, 36.54], [-4.15, 0.06, 33.28], [-5.8, 4.86, 31.63], [-4.15, 0.06, 29.98], [-4.15, 1.96, 53.03], [-2.51, 2.92, 51.37], [-4.15, 1.96, 49.72], [-2.51, 2.93, 46.44], [-4.15, 1.97, 44.78], [-2.51, 2.93, 43.12], [-4.15, 1.97, 39.86], [-2.51, 2.93, 38.2], [-4.15, 1.97, 36.54], [-2.51, 2.95, 33.29], [-4.15, 1.99, 31.63], [-2.51, 2.95, 29.97], [-9.08, 4.84, 53.03], [-7.44, 0.04, 51.37], [-9.08, 4.84, 49.72], [-7.44, 0.05, 46.44], [-9.08, 4.85, 44.78], [-7.44, 0.05, 43.12], [-9.08, 4.85, 39.86], [-7.44, 0.05, 38.2], [-9.08, 4.85, 36.54], [-7.44, 0.06, 33.28], [-9.09, 4.85, 31.64], [-7.45, 0.06, 29.98], [-7.43, 1.96, 53.03], [-5.79, 2.92, 51.37], [-7.44, 1.96, 49.72], [-5.8, 2.93, 46.44], [-7.44, 1.97, 44.78], [-5.8, 2.93, 43.12], [-7.44, 1.97, 39.86], [-5.8, 2.93, 38.2], [-7.44, 1.97, 36.54], [-5.79, 2.95, 33.29], [-7.44, 1.98, 31.63], [-5.79, 2.95, 29.97], [-10.72, 1.96, 53.03], [-9.08, 2.92, 51.37], [-10.72, 1.96, 49.72], [-9.08, 2.93, 46.44], [-10.73, 1.97, 44.78], [-9.08, 2.93, 43.12], [-10.73, 1.97, 39.86], [-9.08, 2.93, 38.2], [-10.73, 1.97, 36.54], [-9.08, 2.94, 33.29], [-10.72, 1.98, 31.63], [-9.08, 2.94, 29.97]], "largest_force_eV_per_A": 0.071}, "run_times": ["structure search with the learned potential PET-MAD and D3 (264 atoms): 378 s on 16 vCPUs (AMD EPYC).", "r²SCAN+rVV10 potentials and edges of a bulk crystal in our DFT code, 2 runs (6 to 12 atoms): 5 to 6 s each on 16 vCPUs (AMD EPYC).", "HSE06 band edges of a bulk crystal in our DFT code, 2 runs (6 to 12 atoms): 9 to 13 s each on 16 vCPUs (AMD EPYC).", "r²SCAN+rVV10 relaxation of a slab in our DFT code (264 atoms): 1,775 s on 60 vCPUs (Intel Xeon).", "r²SCAN+rVV10 single point of a slab in our DFT code (264 atoms): 305 s on 60 vCPUs (AMD EPYC).", "r²SCAN+rVV10 relaxation of a slab in our DFT code, 2 runs (120 to 144 atoms): 154 to 224 s each on 16 vCPUs (AMD EPYC, Intel Xeon).", "r²SCAN+rVV10 single point of a slab in our DFT code, 2 runs (120 to 144 atoms): 115 to 224 s each on 16 vCPUs (AMD EPYC, Intel Xeon)."]}